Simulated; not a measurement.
{"material": "Pnma Pd₃B(001) on P-4m2 CdZnTe₂(100) [zincblende (110)]", "family": "metals on semiconductors and insulators", "design": {"substrate": "CdZnTe2", "film": "Pd3B", "fit": 1}, "method": "One abrupt interface between two stoichiometric slabs in vacuum, at 0 K, with the film strained to the substrate. Indices are on the axes of each space group's standard setting. Each crystal was relaxed beforehand in r²SCAN+rVV10 in VASP. The learned potential PET-MAD ranked its faces and endings, and with D3 chose the arrangement, and but for magnetic metals and some other magnets set the film's thinning and inner displacements and each slab's far face, which DFT holds as they are. r²SCAN+rVV10 in our DFT code (PAW, 480 eV, dipole correction) relaxed up to 6 Å on each side of the interface, and the same atoms of each slab alone, for up to three pairs of endings. The values are those of the pair with the highest work of separation less the cost of its two cuts, which is the potential's less what the bare slabs gain in DFT. Band edges are those of the unstrained bulk crystals in HSE06, plus any spin–orbit shift from r²SCAN in VASP, lined up by the atoms' potentials in each slab's middle, and followed to the interface along any field there.", "check_against_measurements": {"summary": "The barriers were compared with published measurements on 249 pairs, whatever face was measured and with a pair's two barriers related by its measured gap, and were 0.45 eV off for electrons and 0.53 for holes (root mean square), with the largest misses on wide gaps. Their differences between two substrates under one metal beat predicting none, though for electrons only narrowly without the gaps of over 5 eV, but those between two metals on one substrate didn't: they were 0.44 eV off against 0.38, though 70% of those measured at 0.2 eV or more had the right sign. The works were compared with those of 62 pairs, mostly from liquid drops on ceramics or glass and then raised by 28% (the median by which the solid metals' calculated surface energies exceed their liquids' measured surface tensions), and were 0.76 J/m² too high on average, most of all on nitrides, SiC and diamond, and their differences were worse than predicting none (1.04 against 0.54 J/m²). The dipole is unchecked. Where two metals' barriers were calculated to differ by 0.65 eV or more, the measured difference was typically a third of that, so a ranking of metals is the calculation's, and may not hold in real contacts. The 25 electron barriers that were calculated at 0.6 eV or less, with 1.5 eV or more for holes, were 0.5 eV too low on average. About a fifth of the library was added after this comparison: most of its magnets, ordered alloys and semimetals, every crystal of over 24 atoms, and those with Pr, Nd or a noble gas. Eleven electron barriers with those metals, seven of them Cr's, were then 0.77 eV off, or 0.43 without Cr on BN, which was 2.2 eV too low. Three more were stopped unfinished.", "properties": {"electron barrier": {"bar": "missed, with an error in a change of substrate of 0.63 eV, against a bar of 0.40 and 1.31 for predicting no change", "least_change_taken_as_resolved": "0.65 eV"}, "hole barrier": {"bar": "missed, with an error in a change of substrate of 0.80 eV, against a bar of 0.40 and 1.71 for predicting no change", "least_change_taken_as_resolved": "0.8 eV"}}, "failed": {"a barrier's change between two metals on one substrate": "an error of 0.44 eV, against a bar of 0.40 and 0.38 for predicting no change", "work of separation": "an error in a change of 1.04 J/m², against a bar of 0.45 and 0.54 for predicting no change"}}, "known_limit": "Against measurements of liquid metals on crystals with a gap, this method's works of separation did worse than predicting no change. They are those of ideal, clean faces, and can be many times the measured ones, above all on diamond, SiC and nitrides.", "warnings": ["Under this face, CdZnTe₂'s ordered cell has planes with unlike shares of Cd and Zn, where a random alloy's are alike. So its bare levels and the values belong to this ordering and ending, and needn't be the alloy's.", "CdZnTe₂ is a small ordered cell, which stands for a crystal whose mixed atoms are usually disordered. Its gap and band edges may differ from a random one's by a few tenths of an eV.", "Nothing tests how far the two crystals would react in time, or whether this interface could be grown. Other faces, endings or oxygen contents can give very different values."], "caution": "Some of these results are doubtful; see the notes after them.", "substrate": {"formula": "CdZnTe2", "space_group": "P-4m2", "lattice_lengths_A": [4.431, 4.431, 6.381], "face": "(100)", "cells_in_the_ending": 1, "outer_planes_before_relaxing": "CdTe, ZnTe at 2.2 Å", "on_the_relaxed_bare_face": "each element's outermost atom lies at a depth of 0.0 Å for Te, 0.7 Å for Cd and 2.3 Å for Zn", "hse06_gap_eV": 1.53, "r2scan_rvv10_gap_without_spin_orbit_coupling_eV": 1.36, "spin_orbit_coupling_included": true, "bare_ionisation_energy_eV": 5.32, "bare_electron_affinity_eV": 3.79}, "film": {"formula": "Pd3B", "space_group": "Pnma", "lattice_lengths_A": [5.474, 7.608, 4.852], "face": "(001)", "cells_in_the_ending": 1, "outer_planes_before_relaxing": "B, Pd₃ at 0.5 Å, Pd₃ at 1.3 Å, B at 1.8 Å", "on_the_relaxed_bare_face": "each element's outermost atom lies at a depth of 0.0 Å for Pd and 0.1 Å for B", "note": "The lattice lengths are the unstrained crystal's, and the bare levels the strained film's.", "bare_work_function_eV": 4.99}, "fit": "2 cells of Pd₃B(001) on 3 of CdZnTe₂(100), with [010] along [011], in 84.8 Å² and 140 atoms; the film is strained by +2.4% and −0.5% in the plane and −0.7% along its normal", "values": {"electron_barrier_eV": 0.79, "hole_barrier_eV": 0.74, "work_of_separation_J_per_m2": 1.38, "shortest_distance_across_A": 2.57, "interface_dipole_eV": 0.4}, "standard_errors": {"work_of_separation_J_per_m2": 0.03, "electron_barrier_eV": 0.02, "hole_barrier_eV": 0.02, "interface_dipole_eV": 0.03, "shortest_distance_across_A": 0.15}, "definitions": {"electron_barrier_eV": "The substrate's conduction edge less the Fermi level.", "hole_barrier_eV": "The Fermi level less the substrate's valence edge.", "work_of_separation_J_per_m2": "The energy to part the interface into two relaxed slabs, with the film still strained.", "shortest_distance_across_A": "The shortest distance between an atom of the substrate and one of the film.", "interface_dipole_eV": "How far joining raises the film's levels against the substrate's, from where a common vacuum level puts them.", "standard_errors": "Rough allowances for tied endings, a field in a slab, charge in r²SCAN's bands or a semimetal's gap on the k-mesh. They aren't statistical, and leave out the method's own error."}, "search": ["the learned potential PET-MAD, with D3's dispersion, relaxed 32 placings of 2 pairs of endings, and has a work of separation of 1.38 J/m² for this one", "CdZnTe₂ ends, before relaxing and in one cell of its face, in CdTe, ZnTe at 2.2 Å", "Pd₃B ends, before relaxing and in one cell of its face, in B, Pd₃ at 0.5 Å, Pd₃ at 1.3 Å, B at 1.8 Å", "CdZnTe₂'s indices are on its ordered cell's axes, and its (100) is the (110) face of its parent zincblende"], "other_endings": ["in the same DFT with CdZnTe₂ ending in ZnTe, CdTe at 2.2 Å, which ranks 0.05 J/m² behind: electron barrier 0.75 eV, hole barrier 0.78 eV, dipole +0.35 eV and work of separation 1.32 J/m², with a bare ionisation energy of 5.42 eV for CdZnTe₂ and B–Zn nearest across (its joined cell's furthest atom, of Zn, moved 1.30 Å; less sure, for a rearranged joined cell and the start of a reaction or of mixing)", "another pair of endings ties with the first, in this ranking or in the potential's alone, so its values could have come first"], "bonding": "shortest distance across 2.57 Å (Pd–Cd, the film's atom first); contacts within 1.17 times their covalent radii and 0.7 Å of both atoms' shortest: Pd–Cd 15.3 per nm² at 2.57–3.26 Å, Pd–Te 9.4 per nm² at 2.64–3.18 Å", "structure": {"cell_A": [[4.431, 6.381, 0.0], [-8.861, 6.381, 0.0], [0.0, 0.0, 46.08]], "symbols": "Zn Te Cd Te Zn Te Cd Te Zn Te Cd Te Zn Te Cd Te Zn Te Cd Te Zn Te Cd Te Zn Te Cd Te Zn Te Cd Te Zn Te Cd Te Zn Te Cd Te Zn Te Cd Te Zn Te Cd Te Zn Te Cd Te Zn Te Cd Te Zn Te Cd Te B Pd Pd Pd Pd Pd Pd B B Pd Pd Pd Pd Pd Pd B B Pd Pd Pd Pd Pd Pd B B Pd Pd Pd Pd Pd Pd B B Pd Pd Pd Pd Pd Pd B B Pd Pd Pd Pd Pd Pd B B Pd Pd Pd Pd Pd Pd B B Pd Pd Pd Pd Pd Pd B B Pd Pd Pd Pd Pd Pd B B Pd Pd Pd Pd Pd Pd B", "substrate_atoms": 60, "positions_from_the_learned_potential_A": [[-2.22, 9.16, 7.6], [-4.43, 8.03, 6.81], [-4.43, 6.47, 9.16], [-2.22, 11.1, 9.33], [-2.22, 9.57, 11.48], [-4.43, 8.11, 11.48], [-4.43, 6.38, 13.7], [-2.22, 11.03, 13.7], [-2.22, 9.57, 15.91], [-4.43, 8.11, 15.91], [-4.43, 6.38, 18.13], [-2.22, 11.03, 18.13], [-2.22, 9.57, 20.34], [-4.43, 8.11, 20.34], [-4.41, 6.35, 22.55], [-2.22, 11.07, 22.49], [-2.14, 9.54, 24.63], [-4.39, 8.17, 24.72], [-4.89, 7.82, 27.42], [-6.46, 4.83, 26.65], [-6.65, 9.16, 7.6], [-0.0, 1.64, 6.81], [0.0, 0.09, 9.16], [2.21, 4.72, 9.33], [2.22, 3.19, 11.48], [0.0, 1.73, 11.48], [0.0, 0.0, 13.7], [2.22, 4.65, 13.7], [2.22, 3.19, 15.91], [0.0, 1.73, 15.91], [0.0, 0.0, 18.13], [2.22, 4.65, 18.13], [2.22, 3.19, 20.34], [0.0, 1.73, 20.34], [0.02, 0.06, 22.6], [2.22, 4.74, 22.45], [-6.62, 9.58, 24.53], [0.06, 1.76, 24.83], [-8.72, 6.51, 27.17], [2.25, 4.78, 26.68], [-2.22, 2.78, 7.6], [-0.0, 8.03, 6.81], [0.0, 6.47, 9.16], [-2.22, 4.72, 9.33], [-2.22, 3.19, 11.48], [-0.0, 8.11, 11.48], [0.0, 6.38, 13.7], [-2.22, 4.65, 13.7], [-2.22, 3.19, 15.91], [-0.0, 8.11, 15.91], [0.0, 6.38, 18.13], [-2.22, 4.65, 18.13], [-2.22, 3.19, 20.34], [-0.0, 8.11, 20.34], [-0.02, 6.42, 22.59], [-2.2, 4.64, 22.61], [-2.2, 3.16, 24.81], [0.03, 8.09, 24.85], [-0.05, 6.61, 27.24], [-1.96, 4.4, 27.25], [-0.39, 0.32, 39.17], [-0.25, 5.01, 39.27], [-2.83, 3.84, 39.26], [-0.04, 7.89, 39.26], [-0.66, 2.26, 38.64], [2.14, 6.32, 38.65], [1.97, 3.41, 38.5], [-2.72, 1.99, 38.11], [0.48, 4.49, 37.45], [-4.29, 3.14, 36.96], [-1.62, 4.31, 36.87], [-0.05, 6.56, 36.87], [0.58, 2.71, 36.17], [2.16, 4.98, 36.18], [-2.09, 1.55, 36.12], [-1.79, 6.13, 35.67], [-0.54, 0.43, 34.98], [-0.25, 5.0, 34.57], [-2.9, 3.83, 34.49], [-0.05, 7.95, 34.48], [-0.68, 2.23, 33.77], [2.16, 6.36, 33.79], [1.96, 3.4, 33.7], [-2.74, 2.04, 33.31], [0.39, 4.47, 32.59], [-4.26, 3.12, 32.14], [-1.64, 4.27, 32.08], [-0.07, 6.53, 32.1], [0.59, 2.67, 31.32], [2.12, 4.94, 31.4], [2.36, 7.83, 31.29], [-1.73, 6.09, 30.79], [-0.41, 0.58, 30.22], [-0.24, 5.01, 29.73], [-2.97, 3.81, 29.66], [-0.08, 7.88, 29.66], [-0.62, 2.34, 28.81], [2.25, 6.3, 28.94], [2.09, 3.33, 28.89], [-2.56, 1.87, 29.25], [-4.82, 3.52, 39.17], [-4.68, 8.2, 39.27], [-7.26, 7.03, 39.26], [-4.47, 11.08, 39.26], [-5.09, 5.45, 38.64], [-2.29, 9.51, 38.65], [-2.46, 6.6, 38.5], [-7.15, 5.18, 38.11], [-3.95, 7.68, 37.45], [-8.72, 6.33, 36.96], [-6.05, 7.5, 36.87], [-4.48, 9.75, 36.87], [-3.85, 5.9, 36.17], [-2.27, 8.17, 36.18], [-6.52, 4.74, 36.12], [-6.22, 9.32, 35.67], [-4.97, 3.62, 34.98], [-4.68, 8.19, 34.57], [-7.33, 7.02, 34.49], [-4.48, 11.14, 34.48], [-5.11, 5.42, 33.78], [-2.26, 9.54, 33.77], [-2.46, 6.61, 33.69], [-7.19, 5.21, 33.34], [-3.99, 7.73, 32.58], [-8.71, 6.3, 32.17], [-6.07, 7.48, 32.13], [-4.49, 9.78, 32.14], [-3.81, 5.91, 31.37], [-2.24, 8.18, 31.32], [-6.43, 4.71, 31.32], [-6.19, 9.28, 30.86], [-0.61, 9.86, 30.18], [-4.6, 8.2, 29.94], [-7.28, 7.08, 29.59], [-4.49, 11.17, 29.71], [-5.03, 5.42, 28.91], [-2.27, 9.47, 28.82], [-2.46, 6.58, 28.86], [-6.98, 5.05, 29.34]], "relaxed_positions_A": [[-2.22, 9.16, 7.6], [-4.43, 8.03, 6.81], [-4.43, 6.47, 9.16], [-2.22, 11.1, 9.33], [-2.22, 9.57, 11.48], [-4.43, 8.11, 11.48], [-4.43, 6.38, 13.7], [-2.22, 11.03, 13.7], [-2.22, 9.57, 15.91], [-4.43, 8.11, 15.91], [-4.43, 6.38, 18.13], [-2.22, 11.03, 18.13], [-2.22, 9.57, 20.34], [-4.43, 8.11, 20.34], [-4.43, 6.33, 22.53], [-2.25, 11.06, 22.5], [-2.19, 9.5, 24.62], [-4.44, 8.13, 24.71], [-4.9, 7.82, 27.43], [-6.48, 4.81, 26.64], [-6.65, 9.16, 7.6], [-0.0, 1.64, 6.81], [0.0, 0.09, 9.16], [2.21, 4.72, 9.33], [2.22, 3.19, 11.48], [0.0, 1.73, 11.48], [0.0, 0.0, 13.7], [2.22, 4.65, 13.7], [2.22, 3.19, 15.91], [0.0, 1.73, 15.91], [0.0, 0.0, 18.13], [2.22, 4.65, 18.13], [2.22, 3.19, 20.34], [0.0, 1.73, 20.34], [0.0, 0.07, 22.62], [2.21, 4.74, 22.45], [-6.64, 9.55, 24.52], [0.01, 1.75, 24.86], [-8.75, 6.47, 27.2], [2.18, 4.78, 26.67], [-2.22, 2.78, 7.6], [-0.0, 8.03, 6.81], [0.0, 6.47, 9.16], [-2.22, 4.72, 9.33], [-2.22, 3.19, 11.48], [0.0, 8.11, 11.48], [0.0, 6.38, 13.7], [-2.22, 4.65, 13.7], [-2.22, 3.19, 15.91], [0.0, 8.11, 15.91], [0.0, 6.38, 18.13], [-2.22, 4.65, 18.13], [-2.22, 3.19, 20.34], [0.0, 8.11, 20.34], [-0.03, 6.41, 22.59], [-2.21, 4.64, 22.6], [-2.22, 3.17, 24.82], [0.01, 8.09, 24.84], [-0.08, 6.66, 27.27], [-2.06, 4.5, 27.22], [-0.37, 0.32, 39.17], [-0.23, 5.01, 39.27], [-2.81, 3.83, 39.27], [-0.02, 7.89, 39.26], [-0.64, 2.26, 38.65], [2.16, 6.32, 38.65], [1.99, 3.41, 38.5], [-2.69, 1.98, 38.11], [0.5, 4.48, 37.46], [-4.27, 3.13, 36.97], [-1.59, 4.31, 36.88], [-0.03, 6.56, 36.87], [0.6, 2.7, 36.18], [2.18, 4.97, 36.18], [-2.07, 1.55, 36.13], [-1.77, 6.12, 35.67], [-0.52, 0.42, 34.99], [-0.23, 5.0, 34.58], [-2.88, 3.83, 34.5], [-0.03, 7.95, 34.49], [-0.66, 2.23, 33.77], [2.19, 6.36, 33.8], [1.98, 3.39, 33.71], [-2.74, 2.04, 33.29], [0.41, 4.46, 32.6], [-4.26, 3.13, 32.16], [-1.63, 4.29, 32.09], [-0.05, 6.54, 32.12], [0.6, 2.68, 31.33], [2.14, 4.94, 31.41], [2.37, 7.86, 31.29], [-1.72, 6.11, 30.81], [-0.4, 0.58, 30.21], [-0.23, 5.02, 29.77], [-2.91, 3.81, 29.67], [-0.07, 7.9, 29.7], [-0.62, 2.32, 28.82], [2.24, 6.29, 28.93], [2.09, 3.34, 28.89], [-2.56, 1.87, 29.22], [-4.8, 3.51, 39.17], [-4.66, 8.2, 39.27], [-7.24, 7.02, 39.27], [-4.45, 11.08, 39.26], [-5.07, 5.45, 38.65], [-2.27, 9.51, 38.65], [-2.44, 6.6, 38.5], [-7.12, 5.17, 38.11], [-3.93, 7.67, 37.46], [-8.7, 6.32, 36.97], [-6.02, 7.5, 36.88], [-4.46, 9.75, 36.87], [-3.83, 5.89, 36.18], [-2.25, 8.16, 36.18], [-6.5, 4.74, 36.13], [-6.2, 9.31, 35.67], [-4.95, 3.61, 34.99], [-4.66, 8.19, 34.58], [-7.31, 7.02, 34.5], [-4.46, 11.14, 34.49], [-5.1, 5.42, 33.79], [-2.24, 9.53, 33.79], [-2.44, 6.6, 33.69], [-7.18, 5.22, 33.32], [-3.97, 7.72, 32.59], [-8.71, 6.31, 32.17], [-6.06, 7.49, 32.14], [-4.48, 9.79, 32.14], [-3.81, 5.91, 31.38], [-2.23, 8.18, 31.35], [-6.44, 4.72, 31.32], [-6.16, 9.28, 30.84], [-0.59, 9.89, 30.18], [-4.59, 8.21, 29.95], [-7.25, 7.1, 29.58], [-4.49, 11.19, 29.71], [-4.99, 5.37, 28.88], [-2.25, 9.48, 28.86], [-2.45, 6.61, 28.9], [-6.96, 5.09, 29.32]], "largest_force_eV_per_A": 0.021}, "notes_on_the_results": {"warnings": ["The joined cell has rearranged, moving an atom of Cd in CdZnTe₂ by 1.6 Å, and another search could end elsewhere."]}, "run_times": ["structure search with the learned potential PET-MAD and D3 (140 atoms): 269 s on 16 vCPUs (AMD EPYC).", "r²SCAN+rVV10 potentials and edges of a bulk crystal in our DFT code (4 atoms): 5 s on 16 vCPUs (AMD EPYC).", "HSE06 band edges of a bulk crystal in our DFT code (4 atoms): 8 s on 16 vCPUs (AMD EPYC).", "r²SCAN+rVV10 relaxation of a slab in our DFT code, 5 runs (60 to 140 atoms): 31 to 640 s each on 16 vCPUs (AMD EPYC, Intel Xeon).", "r²SCAN+rVV10 single point of a slab in our DFT code, 5 runs (60 to 140 atoms): 138 to 786 s each on 16 vCPUs (Intel Xeon)."]}